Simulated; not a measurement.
{"reaction": "Si(CH3)3(OCH3) + cyclo[NHSiH2NHSiH2] → Si(CH3)3(cyclo[NSiH2NHSiH2]) + CH3OH", "site": "cyclo[NHSiH2NHSiH2] stands for a silazane ring of two Si. The surface is silicon nitride.", "what": "Exchange. It breaks Si–O and H–N, and makes Si–N and H–O.", "about": "In area-selective deposition, unwanted growth often starts at a few sites or flaws of the surface that should stay bare. This is one first reaction at such a site, of a precursor, a fragment of one, an inhibitor, a co-reactant or a by-product. The second reactant is a small molecule that stands for one site of a surface, and its other groups only cap the bonds that would go on into the solid. It's free in the gas, so it lacks the solid's stiffness, crowding and neighbouring sites, and a cap that bends round and binds can set a value or a trend. Each molecule is taken as a monomer, though some dimerise, as many of Al's do. The entropies and rates are those of two free molecules, so they don't give a chance of sticking to a surface. The reaction was listed by rule, so the same pair may react faster in another way, and its molecules may never have been made. A complex may be held by a cap, and needn't be the lowest. Formulas show which atoms were joined at the start, and no multiple bonds.", "method": {"program": "PySCF 2.15.1, in Gaussian basis sets with density fitting. Elements beyond Kr have scalar-relativistic core potentials, and lighter ones no relativity.", "search": "The learned potential OrbMol-v2 searched each molecule's shapes, conformers and spins. It sought the path from random guesses with the bonds half made, and by drawing the free molecules together, and followed each saddle down on both sides. Isomers of one complex are taken to interconvert freely.", "structures": "The lowest few forms of each molecule and the lowest path's saddles were relaxed in ωB97X-D3(BJ), in def2-TZVP with def2-SVP on C and H. So were that path's intermediates, and the reactants' complex and the deepest one where the potential binds them by over 34 kJ/mol, in one whole spin. That functional also gave the harmonic vibrations (by finite differences), the dipoles, the Mayer bond orders and the Hirshfeld charges, whose free atoms are spherical, spin-restricted Hartree–Fock ones.", "energies": "Single points on those structures in def2-TZVPD, with no counterpoise correction. ωB97M-V is the main method, and each molecule has the spin that is lowest in it. Open shells are unrestricted, and so is a singlet saddle, pair's complex or molecule with a partly filled d shell, where ωB97X-D3(BJ) finds that lower. Those states were tested for stability only in that functional, from which the others start. The d⁰ molecules of Cr, Ru and Os were tested too, unless a doubt says otherwise, but are taken as open shells only where all four functionals prefer that by 8 kJ/mol or more, since exact exchange favours it. Other singlet molecules are restricted and untested. r²SCAN has no exact exchange, and usually puts barriers too low. Spin–orbit coupling is left out, but for the levels of free O, OH and halogen atoms, which are from separate first-order PBE0 runs in our DFT code.", "CCSD(T)": "On restricted Hartree–Fock orbitals with a frozen core, in def2-TZVPP, plus MP2's change on going to def2-QZVPP. It isn't extrapolated to a complete basis. Transition metals' outer s and p shells, and the d shells of Ga to Br and In to I, are correlated in these valence bases with no counterpoise correction, which overbinds their saddles and complexes (by up to 26 kJ/mol, or 39%, in a few tests in MP2).", "thermal_terms": "Ideal gases at 1 bar, of rigid rotors with unscaled harmonic vibrations, each in one conformer. The entropy of modes under about 100 cm⁻¹ is damped by Grimme's formula. All the methods share these terms.", "rates": "Transition-state theory from the free reactants over each saddle, with Eckart's tunnelling. That is in series with their meeting, as hard spheres 5 Å across, and with the products' parting, by detailed balance with such a meeting (or for a single product, with its falling apart at kT/h). They're forward rates, in the limit of high pressure, with any complex in a steady state. An error of 10 kJ/mol changes one eightfold at 300 °C. The shared entropies' error can be tenfold too, and isn't in the spread."}, "known_errors": ["Against measurements on small molecules, ωB97M-V missed three of our five marks. Its reaction enthalpies are off by 7 kJ/mol on average (8%) in 27 cases with no transition metal, which passed, and by 20 (24%) in 14 with one, which missed. Its 16 rates of abstraction are off threefold on average, which passed. Its 12 other rates are off twentyfold, and their changes between like cases by 106%, which missed. The worst are its only two of transition metals: Ti(NMe2)4 with NH3 is ten million times too slow, for no known reason, and Fe(CO)4 with H2, which changes spin, 20,000 times too fast. Its 20 activation energies are off by 7 kJ/mol (42%), which missed. In that order CCSD(T), which lacks that Ti case, is off by 6%, 16%, elevenfold, eightfold and 21%. Four more cases have no calculated rate. Nearly all the rates are of silanes and germanes, and none is of Mo, W, Ru, Rh or Ir, nor of an exchange between centres, a silylation, an addition to an oxo or a transfer of O.", "In 47 random cases with a rate, most of them small, a separate search from other random starts gave one over ten times higher in 1 (2%), by 300,000 times, and over ten times lower in 2.", "DFT refines only the potential's lowest saddle for a stage, unless that fails. ", "No site's model was checked against a measurement on a surface. So a small difference between two sites may be chance."], "molecules": {"Si(CH3)3(OCH3)": {"spin": "singlet", "reacting_bonds": ["Si–O 1.66 Å, order 1.12"], "charges_e": ["Si +0.43"], "dipole_D": 1.14, "symmetry_number": 1}, "cyclo[NHSiH2NHSiH2]": {"spin": "singlet", "reacting_bonds": ["H–N 1.00 Å, order 0.96"], "dipole_D": 0.0, "symmetry_number": 4}, "Si(CH3)3(cyclo[NSiH2NHSiH2])": {"spin": "singlet", "reacting_bonds": ["Si–N 1.73 Å, order 1.06"], "charges_e": ["Si +0.43"], "dipole_D": 0.3, "symmetry_number": 1}, "CH3OH": {"spin": "singlet", "reacting_bonds": ["H–O 0.96 Å, order 0.98"], "dipole_D": 1.78, "symmetry_number": 1}}, "reaction_enthalpy_at_298_K_kJ_mol": {"ωB97M-V": 23.1, "PW6B95-D3(BJ)": 21.4, "PBE0-D3(BJ)": 16.7, "r²SCAN-D4": 23.9, "CCSD(T)": 21.1, "range": "7.2 kJ/mol, 34% of their mean size", "signs": "agree"}, "of_which_zero_point_kJ_mol": 0.1, "reaction_entropy_at_298_K_J_mol_K": 7.0, "ωB97M-V_reaction_free_energy_at_1_bar_kJ_mol": {"100 °C": 20.9, "200 °C": 20.7, "300 °C": 20.6, "400 °C": 20.7}, "paths": [{"whole_spin": "singlet", "tries": 128, "path": "The lowest found. A lower one may exist.", "stages": [{"saddle_between": "the reactants' complex and the products' complex, by descents on the potential, whose saddle is like this one", "imaginary_mode_cm-1": "611i", "enthalpy_over_the_free_reactants_at_298_K_kJ_mol": {"ωB97M-V": 144.3, "PW6B95-D3(BJ)": 144.2, "PBE0-D3(BJ)": 133.5, "r²SCAN-D4": 138.2, "range": "10.8 kJ/mol, 8% of their mean size", "signs": "agree"}, "of_which_zero_point_kJ_mol": -2.6, "entropy_at_298_K_J_mol_K": -188.4, "parting": ["Si–O 2.06 Å, order 0.54", "H–N 1.16 Å, order 0.56"], "forming": ["Si–N 1.90 Å, order 0.73", "H–O 1.33 Å, order 0.34"], "charge_on_the_first_reactants_atoms_e": -0.17, "structure_Å": "C 0.00 0.00 0.00; H 0.83 0.74 -0.04; H 0.11 -0.67 -0.88; H -0.95 0.56 -0.12; O 0.01 -0.70 1.21; Si 1.57 -1.65 2.16; C 1.89 0.00 3.00; H 1.10 0.18 3.75; H 2.86 0.02 3.52; H 1.83 0.84 2.29; C 2.31 -2.08 0.49; H 3.28 -2.59 0.59; H 1.64 -2.74 -0.07; H 2.45 -1.18 -0.14; C 2.62 -2.78 3.31; H 2.59 -3.84 3.03; H 3.67 -2.46 3.24; H 2.33 -2.70 4.37; N -0.94 -4.40 3.84; H -1.33 -5.15 4.38; Si -0.79 -2.70 4.11; H -2.06 -1.95 4.21; H 0.10 -2.29 5.22; N -0.06 -2.57 2.50; H -0.49 -1.80 1.75; Si -0.30 -4.30 2.23; H -1.27 -4.55 1.14; H 0.93 -5.08 1.96"}]}], "rates": {"°C": [100, 200, 300, 400], "log10_rate_constant_cm3_per_molecule_and_s": {"ωB97M-V": [-36.4, -32.1, -29.2, -27.1], "PW6B95-D3(BJ)": [-36.4, -32.0, -29.2, -27.1], "PBE0-D3(BJ)": [-34.9, -30.9, -28.2, -26.3], "r²SCAN-D4": [-35.6, -31.4, -28.6, -26.7], "range": [1.5, 1.2, 1.0, 0.8]}, "ωB97M-V_log10_chance_per_collision": [-26.9, -22.6, -19.8, -17.8], "ωB97M-V_limited_at_300_°C_by": "a saddle", "ωB97M-V_tunnelling_factor_at_the_highest_saddle": [1.3, 1.2, 1.1, 1.1]}, "doubts": ["Some of these results are doubtful; see the notes after them."], "notes_on_the_results": {"doubts": ["cyclo[NHSiH2NHSiH2] has an imaginary mode, of 164i cm⁻¹, which is counted as real. A lower structure may lie near."]}, "run_times": ["search over shapes, conformers and spins, with the learned potential OrbMol-v2, 4 runs (6 to 22 atoms): 12 to 51 s each on 4 vCPUs (AMD EPYC, Intel Xeon).", "ωB97X-D3(BJ) relaxations and vibrations, and single points in four functionals, in PySCF, 3 runs (10 to 22 atoms): 187 to 1,384 s each on 8 vCPUs (AMD EPYC, Intel Xeon).", "ωB97X-D3(BJ) relaxations and vibrations, and single points in four functionals, in PySCF (6 atoms): 31 s on 4 vCPUs (AMD EPYC).", "search for a reaction's path, with the learned potential OrbMol-v2, 2 runs (28 atoms): 1,231 to 1,243 s each on 16 vCPUs (AMD EPYC, Intel Xeon).", "ωB97X-D3(BJ) saddle search and vibrations, and single points in four functionals, in PySCF (28 atoms): 3,790 s on 16 vCPUs (Intel Xeon).", "CCSD(T) in a triple-zeta basis, and MP2 in that and a quadruple-zeta one, in PySCF (18 atoms): 2,697 s on 16 vCPUs (AMD EPYC).", "CCSD(T) in a triple-zeta basis, and MP2 in that and a quadruple-zeta one, in PySCF (10 atoms): 264 s on 8 vCPUs (AMD EPYC).", "CCSD(T) in a triple-zeta basis, and MP2 in that and a quadruple-zeta one, in PySCF (22 atoms): 4,630 s on 32 vCPUs (AMD EPYC).", "CCSD(T) in a triple-zeta basis, and MP2 in that and a quadruple-zeta one, in PySCF (6 atoms): 21 s on 4 vCPUs (AMD EPYC)."]}